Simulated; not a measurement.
{"formula": "Sr5(PO4)3(OH)", "space_group": "P6_3", "property": "orbital make-up of the electronic states", "method": {"name": "r²SCAN, with Löwdin's projections of the states", "program": "our DFT code", "known_error": "In our tests on 61 crystals, our DFT code and VASP agreed within 0.05 eV on a centre and 1 point on a share nine times in ten, but another choice of orbitals often changes a share by 10 to 60% of itself, and typically moves a centre by 0.1 eV, or by 0.3 for an early metal's d and 0.7 for a metal's p."}, "notes": ["Our DFT code projects the states on free atoms' orbitals, made orthogonal by Löwdin's method, and our own script averages over energy, so counts and shares are approximate.", "A shell's centre is the mean energy of the middle 80% of its filled states, over all its element's atoms, and its marks are the means around their 10% and 90% points. Its count includes its share of the bonds, so a formally empty shell has one too.", "What a shell has below the lowest energy that is counted, as in the 2s bands of N, O and F, is left out, so its count can be short.", "Energies are from the valence-band top, and states are counted down to −12 eV. A shell may have gaps between its marks, so its centre is a mean and needn't be a level. Weight in a distant band can pull a mark far out, and the centre too.", "The shares of the highest filled and the lowest empty state are means over any states that are degenerate with them. Those within 0.3 eV can differ, since a flatter band nearby can outweigh that state.", "The empty d shell of Sr is projected on for the shares, and not for the counts.", "The d shell of Sr is wide enough to take in part of the neighbours' states, so its weight in the filled states can be too high.", "The remaining notes are on the crystal's structure and ground state.", "The gap in r²SCAN is typically 20 to 30% too narrow, by our tests."], "caution": "Some of these results are doubtful; see the notes after them.", "values": {"filled_shells": {"H 1s": {"electrons_per_atom": 0.3, "centre_eV": -4.45, "lower_mark_eV": -4.9, "upper_mark_eV": -4.0}, "P 3p": {"electrons_per_atom": 1.0, "centre_eV": -4.48, "lower_mark_eV": -4.9, "upper_mark_eV": -3.1}, "O 2p": {"electrons_per_atom": 5.1, "centre_eV": -2.11, "lower_mark_eV": -5.0, "upper_mark_eV": -0.3}}, "shares_within_0.3_eV_of_the_valence_band_top_percent": {"O 2p": 96, "Sr 4d": 2, "the rest": 2}, "shares_within_0.3_eV_of_the_conduction_band_bottom_percent": {"H 1s": 14, "Sr 4d": 12, "O 2p": 6, "the rest": 68}, "shares_of_the_highest_filled_state_percent": {"O 2p": 98, "Sr 4d": 1, "the rest": 1}, "shares_of_the_lowest_empty_state_percent": {"H 1s": 12, "Sr 4d": 9, "O 2p": 4, "the rest": 75}}, "structure": {"cell": {"a": 9.776, "c": 7.292}, "sites": [["Sr", "2b", "1/3", "2/3", 0], ["Sr", "2b", "1/3", "2/3", 0.4997], ["Sr", "6c", 0.0142, 0.2594, 0.2508], ["H", "2a", 0, 0, 0.4348], ["P", "6c", 0.0337, 0.4008, 0.7522], ["O", "2a", 0, 0, 0.3024], ["O", "6c", 0.0824, 0.3402, 0.5828], ["O", "6c", 0.0894, 0.3525, 0.9257], ["O", "6c", 0.1216, 0.5833, 0.7457], ["O", "6c", 0.1469, 0.6665, 0.2539]], "relaxed_in": "r²SCAN", "starting_structure": "a guess, made by putting other elements into another crystal's structure, and relaxing or resizing it with learned potentials"}, "ground_state": {"method": "r²SCAN", "program": "our DFT code", "energy_above_hull_meV_per_atom": 0, "magnetic_order": "none"}, "notes_on_the_results": {"notes": ["The rest of the states lies in shells that aren't named, such as most elements' outer s, or in no orbital, as between the atoms. At the conduction-band bottom it is so large that the named shells are a poor description. Most metals' empty p shells aren't projected on, so their neighbours' counts and shares take in part of that weight."]}, "run_times": {"this_property": ["Our DFT code, r²SCAN single point with density of states, 2 runs (44 atoms, 36 k-points, 392-point k-mesh for the density of states): 3.5 to 4.3 min each on 16 vCPUs (Intel Xeon).", "Of these, the runs added for the analysis of the shells (methods run: r²SCAN) used 56 vCPU-minutes.", "Of these, the runs added for the analysis of the band edges (methods run: r²SCAN) used 69 vCPU-minutes.", "A calculation may also rest on runs that weren't added for it."]}}